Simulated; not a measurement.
{"formula": "ThPN3", "space_group": "Cmcm", "property": "orbital make-up of the electronic states", "method": {"name": "r²SCAN, with Löwdin's projections of the states", "program": "our DFT code", "known_error": "In our tests on 61 crystals, our DFT code and VASP agreed within 0.05 eV on a centre and 1 point on a share nine times in ten, but another choice of orbitals often changes a share by 10 to 60% of itself, and typically moves a centre by 0.1 eV, or by 0.3 for an early metal's d and 0.7 for a metal's p."}, "notes": ["Our DFT code projects the states on free atoms' orbitals, made orthogonal by Löwdin's method, and our own script averages over energy, so counts and shares are approximate.", "A shell's centre is the mean energy of the middle 80% of its filled states, over all its element's atoms, and its marks are the means around their 10% and 90% points. Its count includes its share of the bonds, so a formally empty shell has one too.", "What a shell has below the lowest energy that is counted, as in the 2s bands of N, O and F, is left out, so its count can be short.", "Energies are from the valence-band top, and states are counted down to −12 eV. A shell may have gaps between its marks, so its centre is a mean and needn't be a level. Weight in a distant band can pull a mark far out, and the centre too.", "The shares of the highest filled and the lowest empty state are means over any states that are degenerate with them. Those within 0.3 eV can differ, since a flatter band nearby can outweigh that state.", "In reality the 5f states of Th are much changed by spin–orbit coupling and by correlation, which are left out, so their figures are only a rough guide.", "The rest of the states lies in shells that aren't named, such as most elements' outer s, or in no orbital, as between the atoms. Most metals' empty p shells aren't projected on, so their neighbours' counts and shares take in part of that weight.", "The d shell of Th is wide enough to take in part of the neighbours' states, so its weight in the filled states can be too high.", "The f shell of Th is empty in the free atom, so its count is mixed in from other states, and its weight in the filled states depends much on the projection.", "r²SCAN puts the empty f levels of Th too low, so their share of the lowest empty states can be too high.", "These states are calculated without spin–orbit coupling, which would split Th 5f and Th 6d.", "The remaining notes are on the crystal's structure and ground state.", "The gap in r²SCAN is typically 20 to 30% too narrow, by our tests."], "structure": {"cell": {"a": 12.206, "b": 7.04, "c": 9.697}, "sites": [["Th", "4a", 0, 0, 0], ["Th", "8e", 0.3288, 0, 0], ["P", "4c", 0, 0.4169, 0.25], ["P", "8g", 0.1236, 0.789, 0.25], ["N", "4c", 0, 0.8869, 0.25], ["N", "8f", 0, 0.3119, 0.1027], ["N", "8g", 0.1112, 0.5542, 0.25], ["N", "16h", 0.1764, 0.1575, 0.6037]], "relaxed_in": "r²SCAN", "starting_structure": "a guess, made by putting other elements into another crystal's structure, and relaxing or resizing it with learned potentials"}, "values": {"filled_shells": {"Th 6d": {"electrons_per_atom": 1.6, "centre_eV": -3.03, "lower_mark_eV": -5.8, "upper_mark_eV": -1.1}, "Th 5f": {"electrons_per_atom": 0.6, "centre_eV": -1.72, "lower_mark_eV": -4.7, "upper_mark_eV": -0.5}, "P 3p": {"electrons_per_atom": 1.2, "centre_eV": -5.81, "lower_mark_eV": -8.9, "upper_mark_eV": -2.7}, "N 2p": {"electrons_per_atom": 4.1, "centre_eV": -2.65, "lower_mark_eV": -6.5, "upper_mark_eV": -0.8}}, "shares_within_0.3_eV_of_the_valence_band_top_percent": {"N 2p": 84, "Th 5f": 9, "Th 6d": 3, "the rest": 4}, "shares_within_0.3_eV_of_the_conduction_band_bottom_percent": {"Th 6d": 43, "Th 5f": 39, "N 2p": 5, "P 3p": 2, "the rest": 11}, "shares_of_the_highest_filled_state_percent": {"N 2p": 86, "Th 5f": 6, "Th 6d": 3, "the rest": 5}, "shares_of_the_lowest_empty_state_percent": {"Th 6d": 57, "Th 5f": 21, "N 2p": 5, "P 3p": 2, "the rest": 15}}, "ground_state": {"method": "r²SCAN", "program": "our DFT code", "energy_above_hull_meV_per_atom": 0, "magnetic_order": "none"}, "run_times": {"this_property": ["Our DFT code, r²SCAN single point with density of states (30 atoms, 48 k-points, 486-point k-mesh for the density of states): 44 s on 16 vCPUs (AMD EPYC)."]}}